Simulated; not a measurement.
{"series": "Pairs of Li on a site of Zn with a defect between the sites in wurtzite ZnO, at the charge 0", "what_changes": "the partner", "about": "These values are gathered from the members' own records, and the series may have further members that aren't given here. A pair of members is compared in the methods that have both. The methods disagree on it if two put it in opposite orders, each by more than any stated margin, and it's otherwise too close to tell if one is within that margin. Signs are counted likewise. A percentage is null where the mean size is within the margin. Agreement between methods doesn't show that they're right.", "quantities": [{"quantity": "the relaxation volume, in Å³", "methods_and_checks": ["Plane-wave PAW DFT, from supercells' stresses, with each method on its own lattice. Against measurements, and as a share of their mean size, HSE06 missed the volumes of 12 dopants in Si, Ge, GaAs and diamond by 20% on average, the pressure shifts of 16 levels in Si, Ge, GaAs and InP by 19%, and the traceless dipoles of 6 defects in Si and diamond by 26%, with every clear sign right. Most of those levels' shifts are largely the band's own. No other host was checked, and so no oxide or nitride."], "members": [{"member": "an interstitial H", "HSE06": 2.1, "DD-r²SCAN": 1.8, "r²SCAN": 1.9}, {"member": "an interstitial Li", "HSE06": 2.2, "DD-r²SCAN": 2.1, "r²SCAN": 2.2}], "agreement": {"margin": 0.7, "all methods": {"on_each_member's_sign": {"agree": 2, "disagree": 0}, "on_each_pair's_order": {"agree": 0, "disagree": 0, "too_close_to_tell": 1}}, "DD-r²SCAN against HSE06": {"on_each_member's_sign": {"agree": 2, "disagree": 0}, "on_each_pair's_order": {"agree": 0, "disagree": 0, "too_close_to_tell": 1}, "mean_difference": -0.2, "mean_absolute_difference_as_percent_of_the_mean_size": 9.3, "mean_absolute_difference_in_changes_between_members_as_percent_of_their_mean_size": null}, "r²SCAN against HSE06": {"on_each_member's_sign": {"agree": 2, "disagree": 0}, "on_each_pair's_order": {"agree": 0, "disagree": 0, "too_close_to_tell": 1}, "mean_difference": -0.1, "mean_absolute_difference_as_percent_of_the_mean_size": 4.7, "mean_absolute_difference_in_changes_between_members_as_percent_of_their_mean_size": null}}}]}